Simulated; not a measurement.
{"reaction": "WF6 + SiCl3 → WF5 + SiCl3F", "what": "Abstraction in the gas: SiCl3 takes F from W.", "about": "One reaction of two uncharged molecules in the gas. The first is a precursor for atomic layer or chemical vapour deposition, a fragment of one or the product of its earlier exchanges, and the other a co-reactant, etchant, by-product or radical that it may meet. Such reactions run where doses overlap, and are only analogues of those on a surface. The reaction was listed by rule, so the same pair may react faster in another way, and its molecules may never have been made. Each is taken as a monomer, though some, such as BH3 and many of Al's, dimerise. Formulas show which atoms are joined, and no multiple bonds.", "method": {"program": "PySCF 2.15.1, in Gaussian basis sets with density fitting. Elements beyond Kr have scalar-relativistic core potentials, and lighter ones no relativity.", "search": "The learned potential OrbMol-v2 searched each molecule's shapes, conformers and spins. It sought the path from random guesses with the bonds half made, and by drawing the free molecules together, and followed each saddle down on both sides. Isomers of one complex are taken to interconvert freely.", "structures": "The lowest few forms of each molecule and the lowest path's saddles were relaxed in ωB97X-D3(BJ), in def2-TZVP with def2-SVP on C and H. So were that path's intermediates, and the reactants' complex and the deepest one where the potential binds them by over 34 kJ/mol, in one whole spin. That functional also gave the harmonic vibrations (by finite differences), the dipoles, the Mayer bond orders and the Hirshfeld charges, whose free atoms are spherical, spin-restricted Hartree–Fock ones.", "energies": "Single points on those structures in def2-TZVPD, with no counterpoise correction. ωB97M-V is the main method, and each molecule has the spin that is lowest in it. Open shells are unrestricted, and so is a singlet saddle, pair's complex or molecule with a partly filled d shell, where ωB97X-D3(BJ) finds that lower. Those states were tested for stability only in that functional, from which the others start. The d⁰ molecules of Cr, Ru and Os were tested too, unless a doubt says otherwise, but are taken as open shells only where all four functionals prefer that by 8 kJ/mol or more, since exact exchange favours it. Other singlet molecules are restricted and untested. r²SCAN has no exact exchange, and usually puts barriers too low. Spin–orbit coupling is left out, but for the levels of free O, OH and halogen atoms, which are from separate first-order PBE0 runs in our DFT code.", "CCSD(T)": "On restricted Hartree–Fock orbitals with a frozen core, in def2-TZVPP, plus MP2's change on going to def2-QZVPP. It isn't extrapolated to a complete basis. Transition metals' outer s and p shells, and the d shells of Ga to Br and In to I, are correlated in these valence bases with no counterpoise correction, which overbinds their saddles and complexes (by up to 26 kJ/mol, or 39%, in a few tests in MP2).", "thermal_terms": "Ideal gases at 1 bar, of rigid rotors with unscaled harmonic vibrations, each in one conformer. The entropy of modes under about 100 cm⁻¹ is damped by Grimme's formula. All the methods share these terms.", "rates": "Transition-state theory from the free reactants over each saddle, with Eckart's tunnelling. That is in series with their meeting, as hard spheres 5 Å across, and with the products' parting, by detailed balance with such a meeting (or for a single product, with its falling apart at kT/h). They're forward rates, in the limit of high pressure, with any complex in a steady state. An error of 10 kJ/mol changes one eightfold at 300 °C. The shared entropies' error can be tenfold too, and isn't in the spread."}, "known_errors": ["Against measurements on small molecules, ωB97M-V missed three of our five marks. Its reaction enthalpies are off by 7 kJ/mol on average (8%) in 27 cases with no transition metal, which passed, and by 20 (24%) in 14 with one, which missed. Its 16 rates of abstraction are off threefold on average, which passed. Its 12 other rates are off twentyfold, and their changes between like cases by 106%, which missed. The worst are its only two of transition metals: Ti(NMe2)4 with NH3 is ten million times too slow, for no known reason, and Fe(CO)4 with H2, which changes spin, 20,000 times too fast. Its 20 activation energies are off by 7 kJ/mol (42%), which missed. In that order CCSD(T), which lacks that Ti case, is off by 6%, 16%, elevenfold, eightfold and 21%. Four more cases have no calculated rate. Nearly all the rates are of silanes and germanes, and none is of Mo, W, Ru, Rh or Ir, nor of an exchange between centres, a silylation, an addition to an oxo or a transfer of O.", "In 47 random cases with a rate, most of them small, a separate search from other random starts gave one over ten times higher in 1 (2%), by 300,000 times, and over ten times lower in 2.", "DFT refines only the potential's lowest saddle for a stage, unless that fails. "], "molecules": {"WF6": {"spin": "singlet", "reacting_bonds": ["W–F 1.84 Å, order 1.09"], "charges_e": ["W +0.99"], "dipole_D": 0.0, "symmetry_number": 24}, "SiCl3": {"spin": "doublet", "dipole_D": 0.59, "symmetry_number": 3}, "WF5": {"spin": "doublet", "charges_e": ["W +0.94"], "dipole_D": 0.72, "symmetry_number": 2}, "SiCl3F": {"spin": "singlet", "reacting_bonds": ["Si–F 1.58 Å, order 1.18"], "charges_e": ["Si +0.42"], "dipole_D": 0.54, "symmetry_number": 3}}, "reaction_enthalpy_at_298_K_kJ_mol": {"ωB97M-V": -158.9, "PW6B95-D3(BJ)": -138.4, "PBE0-D3(BJ)": -128.5, "r²SCAN-D4": -92.7, "CCSD(T)": -152.0, "range": "66.2 kJ/mol, 49% of their mean size", "signs": "agree"}, "of_which_zero_point_kJ_mol": -1.0, "reaction_entropy_at_298_K_J_mol_K": 33.8, "ωB97M-V_reaction_free_energy_at_1_bar_kJ_mol": {"100 °C": -171.2, "200 °C": -174.0, "300 °C": -176.8, "400 °C": -179.4}, "paths": [{"whole_spin": "doublet", "tries": 264, "path": "The lowest found. A lower one may exist.", "stages": [{"saddle_between": "the reactants' complex and the products' complex, by descents in DFT", "imaginary_mode_cm-1": "478i", "enthalpy_over_the_free_reactants_at_298_K_kJ_mol": {"ωB97M-V": 11.9, "PW6B95-D3(BJ)": -3.0, "PBE0-D3(BJ)": 3.0, "r²SCAN-D4": -1.8, "range": "14.9 kJ/mol, of values near zero", "signs": "differ"}, "of_which_zero_point_kJ_mol": -0.7, "entropy_at_298_K_J_mol_K": -145.5, "parting": ["W–F 1.88 Å, order 0.89"], "forming": ["Si–F 2.59 Å, order 0.12"], "other_bonds_between_the_two": ["W–Si 3.66 Å, order 0.20"], "charge_on_the_first_reactants_atoms_e": -0.13, "spin_on_them": 0.38, "structure_Å": "W 0.00 0.00 0.00; F 0.57 1.25 1.22; F -0.08 1.36 -1.29; F -1.76 0.25 0.51; F -0.50 -1.20 -1.30; F 1.77 -0.18 -0.59; F 0.17 -1.36 1.24; Cl 2.81 2.98 -0.86; Si 2.28 1.68 -2.31; Cl 1.42 2.63 -3.88; Cl 3.86 0.60 -2.95"}], "lowest_complexes_found": [{"what": "the products' complex", "enthalpy_over_the_free_reactants_at_298_K_kJ_mol": {"ωB97M-V": -197.4, "PW6B95-D3(BJ)": -176.1, "PBE0-D3(BJ)": -159.0, "r²SCAN-D4": -129.7, "range": "67.7 kJ/mol, 41% of their mean size", "signs": "agree"}, "entropy_at_298_K_J_mol_K": -140.7, "parting": ["W–F 2.31 Å, order 0.18"], "forming": ["Si–F 1.63 Å, order 0.92"], "charge_on_the_first_reactants_atoms_e": -0.29, "spin_on_them": 1.0}, {"what": "the reactants' complex", "enthalpy_over_the_free_reactants_at_298_K_kJ_mol": {"ωB97M-V": -5.6, "PW6B95-D3(BJ)": -8.5, "PBE0-D3(BJ)": -6.0, "r²SCAN-D4": -5.4, "range": "3.1 kJ/mol, of values near zero", "signs": "agree"}, "entropy_at_298_K_J_mol_K": -120.4, "parting": ["W–F 1.84 Å, order 1.05"], "forming": ["Si–F 3.25 Å, order 0.00"], "charge_on_the_first_reactants_atoms_e": 0.0, "spin_on_them": 0.01}]}], "rates": {"°C": [100, 200, 300, 400], "log10_rate_constant_cm3_per_molecule_and_s": {"ωB97M-V": [-15.8, -15.4, -15.2, -15.0], "PW6B95-D3(BJ)": [-13.8, -13.8, -13.9, -13.9], "PBE0-D3(BJ)": [-14.6, -14.5, -14.4, -14.4], "r²SCAN-D4": [-13.9, -14.0, -14.0, -14.0], "range": [2.0, 1.6, 1.3, 1.1]}, "ωB97M-V_log10_chance_per_collision": [-6.2, -5.9, -5.7, -5.5], "ωB97M-V_limited_at_300_°C_by": "a saddle", "ωB97M-V_tunnelling_factor_at_the_highest_saddle": [1.1, 1.1, 1.1, 1.0]}, "doubts": ["An open 5d shell has strong spin–orbit coupling, which is left out, and can move these energies by tens of kJ/mol."], "run_times": ["search over shapes, conformers and spins, with the learned potential OrbMol-v2, 4 runs (4 to 7 atoms): 13 to 21 s each on 4 vCPUs (AMD EPYC, Intel Xeon).", "ωB97X-D3(BJ) relaxations and vibrations, and single points in four functionals, in PySCF, 2 runs (5 to 7 atoms): 98 to 278 s each on 8 vCPUs (AMD EPYC).", "ωB97X-D3(BJ) relaxations and vibrations, and single points in four functionals, in PySCF (4 atoms): 217 s on 4 vCPUs (AMD EPYC).", "ωB97X-D3(BJ) relaxations and vibrations, and single points in four functionals, in PySCF (6 atoms): 508 s on 16 vCPUs (AMD EPYC).", "search for a reaction's path, with the learned potential OrbMol-v2, 2 runs (11 atoms): 244 to 655 s each on 16 vCPUs (AMD EPYC).", "ωB97X-D3(BJ) saddle search and vibrations, and single points in four functionals, in PySCF (11 atoms): 6,544 s on 16 vCPUs (AMD EPYC).", "ωB97X-D3(BJ) relaxation of a complex, its vibrations, and single points in four functionals, in PySCF, 2 runs (11 atoms): 2,192 to 2,676 s each on 16 vCPUs (AMD EPYC).", "CCSD(T) in a triple-zeta basis, and MP2 in that and a quadruple-zeta one, in PySCF, 2 runs (6 to 7 atoms): 630 to 1,943 s each on 16 vCPUs (AMD EPYC, Intel Xeon).", "CCSD(T) in a triple-zeta basis, and MP2 in that and a quadruple-zeta one, in PySCF, 2 runs (4 to 5 atoms): 212 to 302 s each on 8 vCPUs (AMD EPYC)."]}